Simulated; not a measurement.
{"property": "local vibrational modes of a defect", "host": "rock-salt MgO", "formula": "MgO", "defect": "B on a site of Mg paired with a vacancy of O", "symbol": "B_Mg–v_O", "charge": "+1", "space_group_of_the_host": "Fm-3m", "series": ["Local modes of B on a site of Mg paired with another defect, in rock-salt MgO", "Local modes of B_Mg–v_O in rock-salt MgO, by charge", "Local modes of B_Mg–v_O(+1) across hosts"], "method": "Every value is calculated by DFT, and not measured, in the plane-wave PAW program VASP 6.6.1, and is in the meta-GGA r²SCAN unless it's under another method's name. The cell has 78 sites, on the lattice of r²SCAN in our DFT code, with one mean-value k-point, a cutoff of 500 eV and the PAW files B_GW, Mg and O_GW_new. Its charge has a uniform background, and its forces no correction for that. Each run began with a rough one in PBEsol, from neutral atoms, whose mismatch in charge can set off a BRMIX warning there. The form and spin that it starts from were the lowest at this charge in HSE06, in a search of many sites, shapes and spins in our DFT code, on an earlier build, in which this charge is stable for some Fermi levels. That leaves out states whose carrier spreads into the host's bands. Such a search misses a lower form in about 4% of cases. r²SCAN relaxed that start, and moved the light atom (B#1) by ±0.02 Å along three axes. The other force constants began as the perfect supercell's in r²SCAN, with guessed springs for new bonds. Those that a local mode needs were then calculated, by further moves along it, until at least 95% of it lay along calculated moves. That analysis is by our own code. To compare methods, the screened hybrid HSE06 and the GGAs PBEsol and RPBE were each set to relax the defect in that cell, and to move it there along the highest of those modes, up to three (only the highest of a degenerate set), allowing for a small change in their shape. All keep that one lattice. Each method's own would change its values. There is no dispersion term, spin–orbit coupling, temperature or zero-point expansion of the lattice.", "lab_check": "For modes of heavier atoms, r²SCAN passed a check against 45 measured lines in semiconductors, with none in an oxide. It found no mode for one. Its harmonic values of the rest were 2.0% off on average and 9% at worst, and its changes between defects in one host were 8% off, with the right sign in 269 of the 270 that were over 3%. HSE06 was about 2% off, and PBEsol and RPBE 3 to 4% too low. Over both H and heavier atoms, 45 isotope shifts were 4.6% off. Most of the measured lines were read in abstracts, reviews and tables, and no mode in a gap of the host's bands was among them.", "known_error": "In 95 defects in oxides, nitrides and other crystals with wide gaps, a cell of about twice this size changed local modes by 0.5% on average and 2.6% at most, but for one that relaxed otherwise. A 2×2×2 k-mesh changed those of about 120 defects by 0.2% on average and 3% at most. Harder PAW files at 950 eV changed 115 defects' modes by 0.5% on average and 7% at most. Moving every atom changed three defects' by at most 0.2%. A mode near a band's edge can count as local in one cell and not in another, and one can be missed if it's weakly localised, above all in a gap, or if it lies mostly on a displaced neighbour. Under 1,000 cm⁻¹ HSE06's values, which come from its forces, are now and then rough. ", "definitions": "A local mode here lies outside the perfect crystal's phonon bands (over 1% above their top, or in a gap and 2.5% clear of them), and has at least 30% of its kinetic energy on the light atoms and their neighbours. The defect's other atoms may have modes of their own, which are given apart, and only where they were calculated and lie over 2% above the bands. The point group is that of the atoms within about 3 Å of the defect, to 0.05 Å. Modes that it makes degenerate are given as one, at their mean, since the cell's shape and its k-points can split them, and can lower the point group too. Wavenumbers are harmonic unless they're called anharmonic, and are for each element's commonest isotope. Whether a mode shows in infrared absorption or Raman scattering isn't calculated. A light atom's force constants and own wavenumbers are with every other atom held, along its three principal axes, and aren't lines of a spectrum. Its quartiles are those of the wavenumbers among which its kinetic energy along that axis is shared once all atoms move. Inside the host's bands these are rough, since they rest mostly on the perfect crystal's force constants, and are no sharp lines. A small v is a vacancy.", "structure_in_r²SCAN": {"shape": "One B lies 0.94 Å from a 6-fold site of Mg, with 2 O at 1.43 Å and 3 Mg at 2.38 to 2.44 Å. A 6-fold site of O is empty, 1.69 Å from the B.", "point_group": "Cs", "atoms_Å": {"B#1": "0.000 0.000 0.000", "O#2": "-0.432 -1.265 0.498", "O#3": "1.266 0.428 0.498", "Mg#4": "1.663 0.526 -1.617", "Mg#5": "-0.528 -1.670 -1.615", "Mg#6": "1.671 -1.670 0.602"}, "largest_force_left_eV/Å": 0.007}, "electrons_in_r²SCAN": {"net_spin_μB": 0, "least_gap_within_one_spin_at_the_k_point_eV": 4.05, "energies_of_other_net_spins_above_it_unrelaxed_eV": {"2 μB": 2.89}}, "top_of_the_host's_phonon_bands_in_r²SCAN": "703 cm⁻¹, from the force constants of a perfect cell of 160 sites. Those lack the long-range field of the longest longitudinal optical waves, which may lie higher, or in a gap. Without that field a gap among the optical bands can also close, and a mode in it then isn't listed.", "local_modes": [{"r²SCAN_wavenumber_cm⁻¹": 1001, "degeneracy": 1, "lies": "42% above the host's phonon bands", "motion": "B#1 moves to and fro between O#3 and O#2, lengthening one distance as it shortens the other: an asymmetric stretch.", "shares_of_its_kinetic_energy": {"B#1": 0.67, "O#3": 0.14, "O#2": 0.13}, "moves_for_a_longest_of_1": {"B#1": "-0.71 -0.70 0.00", "O#2": "0.15 0.30 -0.14", "O#3": "0.31 0.15 0.14", "Mg#4": "0.01 0.00 -0.06", "Mg#5": "0.00 0.01 0.06", "Mg#6": "-0.05 -0.05 0.00"}, "changes_of_bonds_with_those_moves": {"B#1–O#3": 1.21, "B#1–O#2": -1.21, "B#1–Mg#4": 0.7, "B#1–Mg#5": -0.7}, "direction_of_B#1's_move": "0° from a ⟨110⟩ direction", "isotopes_in_r²SCAN": [{"change": "¹⁰B in place of ¹¹B at B#1", "wavenumber_cm⁻¹": 1034, "shift_cm⁻¹": 33.2}], "by_method_cm⁻¹": {"r²SCAN": 1001, "HSE06": 1052, "PBEsol": 1015, "RPBE": 988}, "methods'_range_as_%_of_their_mean": 6.3}, {"r²SCAN_wavenumber_cm⁻¹": 941, "degeneracy": 1, "lies": "34% above the host's phonon bands", "shares_of_its_kinetic_energy": {"B#1": 0.55, "O#2": 0.2, "O#3": 0.2}, "moves_for_a_longest_of_1": {"B#1": "-0.48 0.49 -0.73", "O#2": "-0.09 -0.42 0.26", "O#3": "0.42 0.09 0.26", "Mg#4": "-0.05 0.00 -0.02", "Mg#5": "0.00 0.05 -0.02", "Mg#6": "0.04 -0.04 -0.01"}, "changes_of_bonds_with_those_moves": {"B#1–O#3": 1.02, "B#1–O#2": 1.03, "B#1–Mg#4": -0.29, "B#1–Mg#5": -0.28, "B#1–Mg#6": 0.9}, "direction_of_B#1's_move": "11° from a ⟨111⟩ direction", "isotopes_in_r²SCAN": [{"change": "¹⁰B in place of ¹¹B at B#1", "wavenumber_cm⁻¹": 967, "shift_cm⁻¹": 25.7}], "by_method_cm⁻¹": {"r²SCAN": 941, "HSE06": 973, "PBEsol": 926, "RPBE": 914}, "methods'_range_as_%_of_their_mean": 6.3}], "light_atoms_in_r²SCAN": [{"atom": "B#1", "neighbours_Å": {"O#3": 1.426, "O#2": 1.426, "Mg#4": 2.378, "Mg#5": 2.382, "Mg#6": 2.438}, "principal_axes": [{"axis": "0.71 0.70 0.00", "force_constant_eV/Å²": 28.9, "own_wavenumber_cm⁻¹": 845, "quartiles_cm⁻¹": [360, 1000, 1000]}, {"axis": "-0.48 0.49 -0.73", "force_constant_eV/Å²": 23.3, "own_wavenumber_cm⁻¹": 758, "quartiles_cm⁻¹": [420, 940, 940]}, {"axis": "0.51 -0.52 -0.68", "force_constant_eV/Å²": 10.2, "own_wavenumber_cm⁻¹": 501, "quartiles_cm⁻¹": [390, 520, 570]}]}], "bonds_by_method_Å": {"mean from B#1 to O#3 and O#2": {"r²SCAN": 1.426, "HSE06": 1.415, "PBEsol": 1.426, "RPBE": 1.436}}, "host_crystal": {"primitive_cell_Å": ["2.1019 -2.1019 0.0000", "-2.1019 0.0000 -2.1019", "2.1019 2.1019 0.0000"], "supercell_matrices": {"78 sites": [[-1, 3, 1], [1, 3, 4], [4, 3, 2]]}}, "run_times": ["r²SCAN relaxation, force constants and local modes, in VASP, in the small cell (77 atoms): 2,003 s on 16 vCPUs (AMD EPYC).", "HSE06 relaxation and displacements, in VASP, in the small cell (77 atoms): 643 s on 32 vCPUs (AMD EPYC).", "PBEsol relaxation and displacements, in VASP, in the small cell (77 atoms): 333 s on 16 vCPUs (AMD EPYC).", "RPBE relaxation and displacements, in VASP, in the small cell (77 atoms): 149 s on 16 vCPUs (AMD EPYC).", "r²SCAN single point at another spin, in VASP, in the small cell (77 atoms): 119 s on 16 vCPUs (AMD EPYC)."]}